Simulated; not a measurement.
{"series": "added HX (1.6 per nm², or 1/3 for each (1×1) cell of the unreconstructed face), on bare rutile SnO₂(110)", "what_changes": "the halogen X", "about": "These values are gathered from the members' own records, and the series may have further members that aren't given here. A pair of members is compared in the methods that have both. The methods disagree on it if two put it in opposite orders, each by more than any stated margin, and it's otherwise too close to tell if one is within that margin. Signs are counted likewise. A percentage is null where the mean size is within the margin. Agreement between methods doesn't show that they're right.", "quantities": [{"quantity": "the mean energy of HX(g) → HX(surface, split or whole), in eV", "methods_and_checks": ["r²SCAN+rVV10, on the lowest structures that a search on learned potentials and DFT's relaxations found. A mean or a change counts from the starting surface. RPBE, rev-vdW-DF2 and HSE06 are single points on the r²SCAN+rVV10 structures and lattice, and of those only rev-vdW-DF2 has dispersion. The cell keeps the untreated lattice, so a modified layer can be strained. Energies have no zero-point, thermal or spin–orbit terms, and none is a barrier. These values haven't been checked against measurements."], "members": [{"member": "F", "note": "The added atoms lie on the surface, and break none of its back bonds. Still whole: 0 of the 2 HF.", "r²SCAN+rVV10": -2.32, "RPBE": -1.51, "rev-vdW-DF2": -1.95, "HSE06": -2.03}, {"member": "Cl", "note": "The added atoms lie on the surface, and break none of its back bonds. Still whole: 0 of the 2 HCl.", "r²SCAN+rVV10": -2.51, "RPBE": -1.56, "rev-vdW-DF2": -2.14, "HSE06": -2.21}, {"member": "Br", "note": "The added atoms lie on the surface, and break none of its back bonds. Still whole: 0 of the 2 HBr.", "r²SCAN+rVV10": -2.65, "RPBE": -1.66, "rev-vdW-DF2": -2.28, "HSE06": -2.32}], "agreement": {"margin": 0.03, "all methods": {"on_each_member's_sign": {"agree": 3, "disagree": 0}, "on_each_pair's_order": {"agree": 3, "disagree": 0}}, "RPBE against r²SCAN+rVV10": {"on_each_member's_sign": {"agree": 3, "disagree": 0}, "on_each_pair's_order": {"agree": 3, "disagree": 0}, "mean_difference": 0.917, "mean_absolute_difference_as_percent_of_the_mean_size": 36.8, "mean_absolute_difference_in_changes_between_members_as_percent_of_their_mean_size": 54.5}, "rev-vdW-DF2 against r²SCAN+rVV10": {"on_each_member's_sign": {"agree": 3, "disagree": 0}, "on_each_pair's_order": {"agree": 3, "disagree": 0}, "mean_difference": 0.37, "mean_absolute_difference_as_percent_of_the_mean_size": 14.8, "mean_absolute_difference_in_changes_between_members_as_percent_of_their_mean_size": 0.0}, "HSE06 against r²SCAN+rVV10": {"on_each_member's_sign": {"agree": 3, "disagree": 0}, "on_each_pair's_order": {"agree": 3, "disagree": 0}, "mean_difference": 0.307, "mean_absolute_difference_as_percent_of_the_mean_size": 12.3, "mean_absolute_difference_in_changes_between_members_as_percent_of_their_mean_size": 12.1}}}, {"quantity": "the rise of the vacuum level over the slab's inside, in eV", "methods_and_checks": ["r²SCAN+rVV10, on the lowest structures that a search on learned potentials and DFT's relaxations found. A mean or a change counts from the starting surface. RPBE, rev-vdW-DF2 and HSE06 are single points on the r²SCAN+rVV10 structures and lattice, and of those only rev-vdW-DF2 has dispersion. The cell keeps the untreated lattice, so a modified layer can be strained. Energies have no zero-point, thermal or spin–orbit terms, and none is a barrier. These values haven't been checked against measurements."], "members": [{"member": "F", "r²SCAN+rVV10": 0.05, "RPBE": 0.09, "rev-vdW-DF2": 0.07, "HSE06": 0.04}, {"member": "Cl", "r²SCAN+rVV10": -0.03, "RPBE": 0.03, "rev-vdW-DF2": -0.02, "HSE06": -0.05}, {"member": "Br", "r²SCAN+rVV10": -0.09, "RPBE": -0.04, "rev-vdW-DF2": -0.1, "HSE06": -0.12}], "agreement": {"margin": 0.03, "all methods": {"on_each_member's_sign": {"agree": 2, "disagree": 0, "too_close_to_tell": 1}, "on_each_pair's_order": {"agree": 3, "disagree": 0}}, "RPBE against r²SCAN+rVV10": {"on_each_member's_sign": {"agree": 2, "disagree": 0, "too_close_to_tell": 1}, "on_each_pair's_order": {"agree": 3, "disagree": 0}, "mean_difference": 0.05, "mean_absolute_difference_as_percent_of_the_mean_size": 88.2, "mean_absolute_difference_in_changes_between_members_as_percent_of_their_mean_size": 14.3}, "rev-vdW-DF2 against r²SCAN+rVV10": {"on_each_member's_sign": {"agree": 2, "disagree": 0, "too_close_to_tell": 1}, "on_each_pair's_order": {"agree": 3, "disagree": 0}, "mean_difference": 0.00667, "mean_absolute_difference_as_percent_of_the_mean_size": 23.5, "mean_absolute_difference_in_changes_between_members_as_percent_of_their_mean_size": 21.4}, "HSE06 against r²SCAN+rVV10": {"on_each_member's_sign": {"agree": 2, "disagree": 0, "too_close_to_tell": 1}, "on_each_pair's_order": {"agree": 3, "disagree": 0}, "mean_difference": -0.02, "mean_absolute_difference_as_percent_of_the_mean_size": 35.3, "mean_absolute_difference_in_changes_between_members_as_percent_of_their_mean_size": 14.3}}}, {"quantity": "the energy to take off H₂O(g), in eV", "methods_and_checks": ["r²SCAN+rVV10. Each value is one local removal from the lowest structure that a search found, with ligands from within 5 Å. What stays behind was only relaxed, so a value is an upper bound, and can jump by several eV between members with the atom that was within reach and how well its hole heals. All the methods share those structures, so their agreement doesn't make such a jump a trend in etching. None has been checked against a measurement. RPBE, rev-vdW-DF2 and HSE06 are single points on the r²SCAN+rVV10 structures and lattice, and of those only rev-vdW-DF2 has dispersion. The cell keeps the untreated lattice, so a modified layer can be strained. Energies have no zero-point, thermal or spin–orbit terms, and none is a barrier."], "members": [{"member": "F", "note": "Bonds cut: 3 Sn–O and 2 O–H. It had none of its 2 ligands, and took 2 from other atoms. With the rest in its lowest known form it would be 2.47 eV in r²SCAN+rVV10.", "r²SCAN+rVV10": 4.27, "RPBE": 3.2, "rev-vdW-DF2": 3.8, "HSE06": 3.95}, {"member": "Cl", "note": "Bonds cut: 3 Sn–O and 2 O–H. It had none of its 2 ligands, and took 2 from other atoms. With the rest in its lowest known form it would be 2.69 eV in r²SCAN+rVV10.", "r²SCAN+rVV10": 4.99, "RPBE": 3.92, "rev-vdW-DF2": 4.43, "HSE06": 4.7}, {"member": "Br", "note": "Bonds cut: 3 Sn–O and 2 O–H. It had none of its 2 ligands, and took 2 from other atoms. With the rest in its lowest known form it would be 2.76 eV in r²SCAN+rVV10.", "r²SCAN+rVV10": 4.94, "RPBE": 3.84, "rev-vdW-DF2": 4.35, "HSE06": 4.64}], "agreement": {"margin": 0.03, "all methods": {"on_each_member's_sign": {"agree": 3, "disagree": 0}, "on_each_pair's_order": {"agree": 3, "disagree": 0}}, "RPBE against r²SCAN+rVV10": {"on_each_member's_sign": {"agree": 3, "disagree": 0}, "on_each_pair's_order": {"agree": 3, "disagree": 0}, "mean_difference": -1.08, "mean_absolute_difference_as_percent_of_the_mean_size": 22.8, "mean_absolute_difference_in_changes_between_members_as_percent_of_their_mean_size": 4.2}, "rev-vdW-DF2 against r²SCAN+rVV10": {"on_each_member's_sign": {"agree": 3, "disagree": 0}, "on_each_pair's_order": {"agree": 3, "disagree": 0}, "mean_difference": -0.54, "mean_absolute_difference_as_percent_of_the_mean_size": 11.4, "mean_absolute_difference_in_changes_between_members_as_percent_of_their_mean_size": 16.7}, "HSE06 against r²SCAN+rVV10": {"on_each_member's_sign": {"agree": 3, "disagree": 0}, "on_each_pair's_order": {"agree": 3, "disagree": 0}, "mean_difference": -0.303, "mean_absolute_difference_as_percent_of_the_mean_size": 6.4, "mean_absolute_difference_in_changes_between_members_as_percent_of_their_mean_size": 4.2}}}]}